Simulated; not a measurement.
{"material": "Pmc2₁ AlGaN₂(010) [wurtzite (10-10)] on P2₁2₁2₁ ZnO₂H₂(001)", "family": "junctions of semiconductors and insulators", "design": {"substrate": "ZnO2H2", "film": "AlGaN2", "fit": 1}, "method": "One abrupt interface between two stoichiometric slabs in vacuum, at 0 K, with the film strained to the substrate. Indices are on the axes of each space group's standard setting. Each crystal was relaxed beforehand in r²SCAN+rVV10 in VASP. The learned potential PET-MAD ranked its faces and endings, and with D3 chose the arrangement, and but for magnetic metals and some other magnets set the film's thinning and inner displacements and each slab's far face, which DFT holds as they are. r²SCAN+rVV10 in our DFT code (PAW, 480 eV, dipole correction) relaxed up to 6 Å on each side of the interface, and the same atoms of each slab alone, for up to three pairs of endings. The values are those of the pair with the highest work of separation less the cost of its two cuts, which is the potential's less what the bare slabs gain in DFT. Band edges are those of the unstrained bulk crystals in HSE06, plus any spin–orbit shift from r²SCAN in VASP, lined up by the atoms' potentials in each slab's middle, and followed to the interface along any field there.", "check_against_measurements": {"summary": "The valence offsets were compared with published measurements on 103 pairs, whatever face was measured, and the conduction offsets on 40, many of them derived from measured gaps. They were 0.91 and 0.93 eV off (root mean square). Half of the valence offsets were within 0.38 eV, but 19 missed by over 1 eV, and the worst by 3.9 eV. Sorted afterwards, those with a face that is said to be made neutral by a partly filled plane, or with a warning of a field, did no better than predicting no change, and those with a gap of over 6 eV were about 1.2 eV off. The work and the dipole are unchecked. About a fifth of the library was added after this comparison: most of its magnets, ordered alloys and semimetals, every crystal of over 24 atoms, and those with Pr, Nd or a noble gas.", "properties": {"valence offset": {"bar": "missed, with a mean error in a change of 0.92 eV, against a bar of 0.35 and 1.76 for predicting no change", "least_change_taken_as_resolved": "0.95 eV"}, "conduction offset": {"bar": "missed, with a mean error in a change of 0.70 eV, against a bar of 0.35 and 1.42 for predicting no change", "least_change_taken_as_resolved": "0.95 eV"}}}, "warnings": ["Under this face, AlGaN₂'s ordered cell has planes with unlike shares of Ga and Al, where a random alloy's are alike. So its bare levels and the values belong to this ordering and ending, and needn't be the alloy's.", "AlGaN₂ is a small ordered cell, which stands for a crystal whose mixed atoms are usually disordered. Its gap and band edges may differ from a random one's by a few tenths of an eV.", "Nothing tests how far the two crystals would react in time, or whether this interface could be grown. Other faces, endings or oxygen contents can give very different values."], "substrate": {"formula": "ZnO2H2", "space_group": "P2_12_12_1", "lattice_lengths_A": [4.765, 5.058, 8.44], "face": "(001)", "cells_in_the_ending": 1, "outer_planes_before_relaxing": "O, ZnH at 0.5 Å, H at 0.7 Å, O at 1.2 Å", "on_the_relaxed_bare_face": "each element's outermost atom lies at a depth of 0.0 Å for O, 0.3 Å for H and 0.8 Å for Zn", "hse06_gap_eV": 4.92, "r2scan_rvv10_gap_without_spin_orbit_coupling_eV": 3.35, "spin_orbit_coupling_included": true, "bare_ionisation_energy_eV": 8.45, "bare_electron_affinity_eV": 3.53}, "film": {"formula": "AlGaN2", "space_group": "Pmc2_1", "lattice_lengths_A": [3.141, 5.435, 5.088], "face": "(010)", "cells_in_the_ending": 1, "outer_planes_before_relaxing": "GaN, AlN at 0.9 Å, AlN at 2.7 Å", "on_the_relaxed_bare_face": "each element's outermost atom lies at a depth of 0.0 Å for N, 0.2 Å for Ga and 0.7 Å for Al", "note": "The lattice lengths are the unstrained crystal's, and the bare levels the strained film's.", "hse06_gap_eV": 4.39, "r2scan_rvv10_gap_without_spin_orbit_coupling_eV": 3.55, "spin_orbit_coupling_included": true, "bare_ionisation_energy_eV": 6.82, "bare_electron_affinity_eV": 2.43}, "fit": "3 cells of AlGaN₂(010) on 2 of ZnO₂H₂(001), with [001] along [010], in 48.2 Å² and 196 atoms; the film is strained by +1.1% and −0.6% in the plane and −0.2% along its normal", "values": {"valence_offset_eV": 0.47, "conduction_offset_eV": -0.06, "work_of_separation_J_per_m2": 1.71, "shortest_distance_across_A": 1.92, "interface_dipole_eV": -1.16, "alignment": "between types I and II, as the two conduction edges are nearly level"}, "standard_errors": {}, "definitions": {"valence_offset_eV": "The film's valence edge less the substrate's.", "conduction_offset_eV": "The film's conduction edge less the substrate's.", "work_of_separation_J_per_m2": "The energy to part the interface into two relaxed slabs, with the film still strained.", "shortest_distance_across_A": "The shortest distance between an atom of the substrate and one of the film.", "interface_dipole_eV": "How far joining raises the film's levels against the substrate's, from where a common vacuum level puts them."}, "search": ["the learned potential PET-MAD, with D3's dispersion, relaxed 32 placings, and has a work of separation of 1.70 J/m² for this one", "ZnO₂H₂ ends, before relaxing and in one cell of its face, in O, ZnH at 0.5 Å, H at 0.7 Å, O at 1.2 Å", "AlGaN₂ ends, before relaxing and in one cell of its face, in GaN, AlN at 0.9 Å, AlN at 2.7 Å", "AlGaN₂'s indices are on its ordered cell's axes, and its (010) is the (10-10) face of its parent wurtzite"], "other_endings": [], "bonding": "shortest distance across 1.92 Å (Ga–O, the film's atom first); contacts within 1.17 times their covalent radii and 0.7 Å of both atoms' shortest: Ga–O 4.1 per nm² at 1.92–1.94 Å, N–Zn 4.1 per nm² at 2.04–2.09 Å, Al–Zn 2.1 per nm² at 2.76 Å", "structure": {"cell_A": [[0.0, 5.058, 0.0], [-9.531, 0.0, 0.0], [0.0, 0.0, 56.0]], "symbols": "O Zn H H O O H H Zn O O Zn H H O O H H Zn O O Zn H H O O H H Zn O O Zn H H O O H H Zn O O Zn H H O O H H Zn O O Zn H H O O H H Zn O O Zn H H O O H H Zn O O Zn H H O O H H Zn O O Zn H H O O H H Zn O O Zn H H O O H H Zn O Ga N Al N N Al N Ga Ga N Al N N Al N Ga Ga N Al N N Al N Ga Ga N Al N N Al N Ga Ga N Al N N Al N Ga Ga N Al N N Al N Ga Ga N Al N N Al N Ga Ga N Al N N Al N Ga Ga N Al N N Al N Ga Ga N Al N N Al N Ga Ga N Al N N Al N Ga Ga N Al N N Al N Ga", "substrate_atoms": 100, "positions_from_the_learned_potential_A": [[-0.65, 2.11, 7.37], [-1.64, 0.79, 8.17], [-1.14, 3.34, 8.05], [-4.51, 2.0, 7.69], [-1.52, 4.07, 8.68], [-3.15, 1.56, 9.09], [-0.18, 4.26, 9.68], [-3.58, 0.88, 9.65], [-2.74, 3.24, 9.98], [-4.23, 4.45, 10.34], [-1.85, 3.11, 11.71], [-0.34, 4.32, 12.08], [-1.21, 1.65, 12.3], [-2.56, 3.23, 12.39], [-0.86, 0.94, 12.9], [-3.9, 3.47, 13.37], [-2.2, 0.7, 13.89], [-3.55, 4.18, 13.97], [-4.42, 1.8, 14.2], [-2.93, 0.58, 14.56], [-0.54, 1.95, 15.94], [-2.04, 0.73, 16.3], [-1.17, 3.4, 16.53], [-4.59, 1.83, 16.61], [-1.52, 4.12, 17.12], [-3.25, 1.59, 17.59], [-0.18, 4.36, 18.11], [-3.6, 0.88, 18.19], [-2.73, 3.26, 18.42], [-4.22, 4.48, 18.78], [-1.84, 3.11, 20.16], [-0.34, 4.33, 20.52], [-1.22, 1.65, 20.75], [-2.56, 3.23, 20.83], [-0.86, 0.94, 21.34], [-3.9, 3.47, 21.81], [-2.23, 0.7, 22.43], [-3.57, 4.16, 22.44], [-4.44, 1.8, 22.65], [-2.95, 0.59, 23.11], [-0.7, 2.2, 24.33], [-2.09, 0.94, 24.84], [-1.26, 3.75, 25.36], [-4.65, 2.03, 25.02], [-1.6, 4.44, 25.97], [-3.34, 1.93, 26.0], [-0.15, 4.82, 26.94], [-3.75, 1.2, 26.54], [-2.87, 3.42, 27.15], [-4.34, 4.91, 27.24], [-5.42, 2.11, 7.37], [-6.4, 0.79, 8.17], [-5.9, 3.34, 8.05], [-9.27, 2.0, 7.69], [-6.28, 4.07, 8.68], [-7.92, 1.56, 9.09], [-4.94, 4.26, 9.68], [-8.35, 0.88, 9.65], [-7.51, 3.24, 9.98], [-8.99, 4.45, 10.34], [-6.61, 3.11, 11.71], [-5.11, 4.32, 12.08], [-5.98, 1.65, 12.3], [-7.33, 3.23, 12.39], [-5.63, 0.94, 12.9], [-8.67, 3.47, 13.37], [-6.97, 0.7, 13.89], [-8.32, 4.18, 13.97], [-9.19, 1.8, 14.2], [-7.69, 0.58, 14.56], [-5.31, 1.95, 15.94], [-6.8, 0.73, 16.3], [-5.93, 3.4, 16.53], [-9.35, 1.83, 16.61], [-6.29, 4.12, 17.12], [-8.01, 1.59, 17.59], [-4.94, 4.36, 18.11], [-8.36, 0.88, 18.19], [-7.49, 3.26, 18.42], [-8.99, 4.48, 18.78], [-6.6, 3.11, 20.16], [-5.11, 4.33, 20.52], [-5.98, 1.65, 20.75], [-7.33, 3.23, 20.83], [-5.63, 0.94, 21.34], [-8.67, 3.47, 21.81], [-7.05, 0.72, 22.33], [-8.35, 4.18, 22.42], [-9.26, 1.83, 22.68], [-7.75, 0.6, 23.02], [-5.37, 2.04, 24.34], [-6.8, 0.78, 24.72], [-6.07, 3.52, 25.17], [-9.44, 2.13, 24.95], [-6.4, 4.22, 25.77], [-8.08, 1.88, 25.73], [-5.1, 4.59, 26.66], [-8.44, 1.14, 26.29], [-7.7, 3.28, 27.0], [-8.74, 4.99, 27.19], [-8.26, 3.34, 48.43], [-8.26, 0.08, 48.63], [-0.32, 0.63, 47.89], [-0.32, 2.52, 47.78], [-0.32, 0.01, 46.04], [-0.32, 3.18, 45.96], [-8.26, 2.59, 45.15], [-8.26, 0.63, 45.13], [-8.26, 3.17, 43.29], [-8.26, 0.07, 43.25], [-0.32, 0.64, 42.39], [-0.32, 2.53, 42.36], [-0.32, 5.06, 40.62], [-0.32, 3.17, 40.59], [-8.26, 2.6, 39.73], [-8.26, 0.64, 39.69], [-8.26, 3.17, 37.86], [-8.26, 0.07, 37.83], [-0.32, 0.64, 36.97], [-0.32, 2.53, 36.93], [-0.32, 5.06, 35.2], [-0.32, 3.17, 35.16], [-8.26, 2.6, 34.3], [-8.26, 0.64, 34.27], [-8.26, 3.17, 32.42], [-8.25, 0.07, 32.39], [-0.3, 0.66, 31.59], [-0.32, 2.55, 31.46], [-0.34, 0.03, 29.79], [-0.3, 3.2, 29.65], [-8.23, 2.61, 28.83], [-8.29, 0.7, 28.9], [-1.91, 3.34, 48.43], [-1.91, 0.08, 48.63], [-3.49, 0.63, 47.89], [-3.49, 2.52, 47.78], [-3.49, 0.01, 46.04], [-3.49, 3.18, 45.96], [-1.91, 2.59, 45.15], [-1.91, 0.63, 45.13], [-1.91, 3.17, 43.29], [-1.91, 0.07, 43.25], [-3.49, 0.64, 42.39], [-3.49, 2.53, 42.36], [-3.49, 5.06, 40.62], [-3.49, 3.17, 40.59], [-1.91, 2.6, 39.73], [-1.91, 0.64, 39.69], [-1.91, 3.17, 37.86], [-1.91, 0.07, 37.83], [-3.49, 0.64, 36.97], [-3.49, 2.53, 36.93], [-3.49, 5.06, 35.2], [-3.49, 3.17, 35.16], [-1.91, 2.6, 34.3], [-1.91, 0.64, 34.27], [-1.89, 3.18, 32.44], [-1.9, 0.08, 32.42], [-3.51, 0.65, 31.62], [-3.48, 2.53, 31.56], [-3.48, 5.05, 29.86], [-3.55, 3.16, 29.79], [-1.96, 2.66, 28.85], [-1.94, 0.83, 29.19], [-5.08, 3.34, 48.43], [-5.08, 0.08, 48.63], [-6.67, 0.63, 47.89], [-6.67, 2.52, 47.78], [-6.67, 0.01, 46.04], [-6.67, 3.18, 45.96], [-5.08, 2.59, 45.15], [-5.08, 0.63, 45.13], [-5.08, 3.17, 43.29], [-5.08, 0.07, 43.25], [-6.67, 0.64, 42.39], [-6.67, 2.53, 42.36], [-6.67, 5.06, 40.62], [-6.67, 3.17, 40.59], [-5.08, 2.6, 39.73], [-5.08, 0.64, 39.69], [-5.08, 3.17, 37.86], [-5.08, 0.07, 37.83], [-6.67, 0.64, 36.97], [-6.67, 2.53, 36.93], [-6.67, 5.06, 35.2], [-6.67, 3.17, 35.16], [-5.08, 2.6, 34.3], [-5.08, 0.64, 34.27], [-5.1, 3.16, 32.44], [-5.1, 0.06, 32.41], [-6.67, 0.64, 31.51], [-6.68, 2.53, 31.5], [-6.68, 5.04, 29.68], [-6.63, 3.13, 29.69], [-5.06, 2.54, 28.93], [-5.03, 0.67, 28.87]], "relaxed_positions_A": [[-0.65, 2.11, 7.37], [-1.64, 0.79, 8.17], [-1.14, 3.34, 8.05], [-4.51, 2.0, 7.69], [-1.52, 4.07, 8.68], [-3.15, 1.56, 9.09], [-0.18, 4.26, 9.68], [-3.58, 0.88, 9.65], [-2.74, 3.24, 9.98], [-4.23, 4.45, 10.34], [-1.85, 3.11, 11.71], [-0.34, 4.32, 12.08], [-1.21, 1.65, 12.3], [-2.56, 3.23, 12.39], [-0.86, 0.94, 12.9], [-3.9, 3.47, 13.37], [-2.2, 0.7, 13.89], [-3.55, 4.18, 13.97], [-4.42, 1.8, 14.2], [-2.93, 0.58, 14.56], [-0.54, 1.95, 15.94], [-2.04, 0.73, 16.3], [-1.17, 3.4, 16.53], [-4.59, 1.83, 16.61], [-1.52, 4.12, 17.12], [-3.25, 1.59, 17.59], [-0.18, 4.36, 18.11], [-3.6, 0.88, 18.19], [-2.73, 3.26, 18.42], [-4.22, 4.48, 18.78], [-1.84, 3.11, 20.16], [-0.34, 4.33, 20.52], [-1.22, 1.65, 20.75], [-2.56, 3.23, 20.83], [-0.86, 0.94, 21.34], [-3.9, 3.47, 21.81], [-2.23, 0.69, 22.43], [-3.57, 4.16, 22.44], [-4.43, 1.8, 22.64], [-2.94, 0.59, 23.11], [-0.67, 2.21, 24.34], [-2.07, 0.96, 24.83], [-1.24, 3.76, 25.36], [-4.63, 2.06, 24.99], [-1.58, 4.45, 25.97], [-3.32, 1.93, 25.99], [-0.15, 4.82, 26.91], [-3.74, 1.21, 26.52], [-2.87, 3.43, 27.13], [-4.34, 4.91, 27.25], [-5.42, 2.11, 7.37], [-6.4, 0.79, 8.17], [-5.9, 3.34, 8.05], [-9.27, 2.0, 7.69], [-6.28, 4.07, 8.68], [-7.92, 1.56, 9.09], [-4.94, 4.26, 9.68], [-8.35, 0.88, 9.65], [-7.51, 3.24, 9.98], [-8.99, 4.45, 10.34], [-6.61, 3.11, 11.71], [-5.11, 4.32, 12.08], [-5.98, 1.65, 12.3], [-7.33, 3.23, 12.39], [-5.63, 0.94, 12.9], [-8.67, 3.47, 13.37], [-6.97, 0.7, 13.89], [-8.32, 4.18, 13.97], [-9.19, 1.8, 14.2], [-7.69, 0.58, 14.56], [-5.31, 1.95, 15.94], [-6.8, 0.73, 16.3], [-5.93, 3.4, 16.53], [-9.35, 1.83, 16.61], [-6.29, 4.12, 17.12], [-8.01, 1.59, 17.59], [-4.94, 4.36, 18.11], [-8.36, 0.88, 18.19], [-7.49, 3.26, 18.42], [-8.99, 4.48, 18.78], [-6.6, 3.11, 20.16], [-5.11, 4.33, 20.52], [-5.98, 1.65, 20.75], [-7.33, 3.23, 20.83], [-5.63, 0.94, 21.34], [-8.67, 3.47, 21.81], [-7.04, 0.72, 22.33], [-8.34, 4.18, 22.42], [-9.24, 1.83, 22.66], [-7.74, 0.6, 23.02], [-5.37, 2.07, 24.33], [-6.78, 0.79, 24.71], [-6.06, 3.52, 25.16], [-9.42, 2.14, 24.94], [-6.39, 4.23, 25.76], [-8.05, 1.88, 25.74], [-5.08, 4.6, 26.66], [-8.41, 1.14, 26.29], [-7.69, 3.29, 27.0], [-8.74, 4.99, 27.2], [-8.27, 3.34, 48.44], [-8.27, 0.08, 48.65], [-0.32, 0.63, 47.9], [-0.32, 2.52, 47.79], [-0.32, 0.01, 46.05], [-0.32, 3.19, 45.97], [-8.27, 2.6, 45.16], [-8.27, 0.63, 45.14], [-8.27, 3.18, 43.3], [-8.27, 0.08, 43.26], [-0.32, 0.64, 42.4], [-0.32, 2.53, 42.37], [-0.32, 5.06, 40.63], [-0.32, 3.17, 40.6], [-8.27, 2.61, 39.74], [-8.27, 0.65, 39.7], [-8.27, 3.18, 37.87], [-8.27, 0.08, 37.84], [-0.32, 0.64, 36.98], [-0.32, 2.53, 36.94], [-0.32, 5.06, 35.21], [-0.32, 3.17, 35.17], [-8.27, 2.61, 34.31], [-8.27, 0.65, 34.28], [-8.27, 3.17, 32.43], [-8.26, 0.07, 32.4], [-0.31, 0.66, 31.59], [-0.33, 2.54, 31.47], [-0.35, 0.03, 29.8], [-0.31, 3.2, 29.65], [-8.23, 2.6, 28.84], [-8.3, 0.7, 28.9], [-1.91, 3.34, 48.44], [-1.91, 0.08, 48.65], [-3.5, 0.63, 47.9], [-3.5, 2.52, 47.79], [-3.5, 0.01, 46.05], [-3.5, 3.19, 45.97], [-1.91, 2.6, 45.16], [-1.91, 0.63, 45.14], [-1.91, 3.18, 43.3], [-1.91, 0.08, 43.26], [-3.5, 0.64, 42.4], [-3.5, 2.53, 42.37], [-3.5, 5.06, 40.63], [-3.5, 3.17, 40.6], [-1.91, 2.61, 39.74], [-1.91, 0.65, 39.7], [-1.91, 3.18, 37.87], [-1.91, 0.08, 37.84], [-3.5, 0.64, 36.98], [-3.5, 2.53, 36.94], [-3.5, 5.06, 35.21], [-3.5, 3.17, 35.17], [-1.91, 2.61, 34.31], [-1.91, 0.65, 34.28], [-1.9, 3.18, 32.45], [-1.9, 0.08, 32.43], [-3.51, 0.65, 31.63], [-3.49, 2.53, 31.57], [-3.48, 5.04, 29.87], [-3.56, 3.15, 29.79], [-1.96, 2.65, 28.85], [-1.95, 0.81, 29.17], [-5.09, 3.34, 48.44], [-5.09, 0.08, 48.65], [-6.68, 0.63, 47.9], [-6.68, 2.52, 47.79], [-6.68, 0.01, 46.05], [-6.68, 3.19, 45.97], [-5.09, 2.6, 45.16], [-5.09, 0.63, 45.14], [-5.09, 3.18, 43.3], [-5.09, 0.08, 43.26], [-6.68, 0.64, 42.4], [-6.68, 2.53, 42.37], [-6.68, 5.06, 40.63], [-6.68, 3.17, 40.6], [-5.09, 2.61, 39.74], [-5.09, 0.65, 39.7], [-5.09, 3.18, 37.87], [-5.09, 0.08, 37.84], [-6.68, 0.64, 36.98], [-6.68, 2.53, 36.94], [-6.68, 5.06, 35.21], [-6.68, 3.17, 35.17], [-5.09, 2.61, 34.31], [-5.09, 0.65, 34.28], [-5.11, 3.16, 32.45], [-5.11, 0.06, 32.42], [-6.68, 0.64, 31.51], [-6.69, 2.53, 31.52], [-6.68, 5.03, 29.7], [-6.64, 3.12, 29.7], [-5.07, 2.53, 28.95], [-5.03, 0.66, 28.88]], "largest_force_eV_per_A": 0.044}, "run_times": ["structure search with the learned potential PET-MAD and D3 (196 atoms): 336 s on 16 vCPUs (Intel Xeon).", "r²SCAN+rVV10 potentials and edges of a bulk crystal in our DFT code, 2 runs (8 to 20 atoms): 5 to 7 s each on 16 vCPUs (AMD EPYC).", "HSE06 band edges of a bulk crystal in our DFT code, 2 runs (8 to 20 atoms): 7 to 19 s each on 16 vCPUs (AMD EPYC).", "r²SCAN+rVV10 relaxation of a slab in our DFT code, 3 runs (96 to 196 atoms): 98 to 573 s each on 16 vCPUs (Intel Xeon).", "r²SCAN+rVV10 single point of a slab in our DFT code, 3 runs (96 to 196 atoms): 38 to 164 s each on 16 vCPUs (Intel Xeon)."]}